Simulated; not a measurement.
{"formula": "GeTe2F12", "space_group": "Pnnm", "property": "Bader charges", "method": {"name": "r²SCAN, with Bader's analysis of the density", "program": "our DFT code", "known_error": "In our tests on over 100 crystals, our DFT code's and VASP's mean charges of an element differed by 0.01 e in the median, and by about 0.3 e at most, in perchlorates, where our DFT code's match a calculation with all the electrons."}, "notes": ["Sites are numbered by element in the order of the structure's list, and are given only where an element's atoms differ by 0.05 e or more.", "A Bader charge is not an oxidation state: in a salt it's usually smaller, and in an alloy it also counts how the atoms share the space.", "Our own script averages the atoms' charges, and gives any maximum of the density on a bond between two like atoms of a non-metal or metalloid to those atoms.", "The values leave out spin–orbit coupling.", "The remaining notes are on the crystal's structure and ground state.", "The gap of a halide in r²SCAN is typically 25 to 35% too narrow, by our tests."], "values": {"mean_charges_e": {"Ge": 2.82, "Te": 2.82, "F": -0.7}, "charges_of_unlike_sites_e": {"F1": -0.75, "F2": -0.67, "F3": -0.67, "F4": -0.74}, "mean_basin_volumes_Å3": {"Ge": 5.4, "Te": 15.8, "F": 15.1}}, "structure": {"cell": {"a": 7.09, "b": 10.832, "c": 6.369}, "sites": [["Ge", "2a", 0, 0, 0], ["Te", "4g", 0.3848, 0.2944, 0], ["F", "4g", 0.1621, 0.1274, 0], ["F", "4g", 0.3828, 0.6254, 0], ["F", "8h", 0.0176, 0.69, 0.2946], ["F", "8h", 0.1395, 0.924, 0.1989]], "relaxed_in": "r²SCAN", "starting_structure": "a guess, made by putting other elements into another crystal's structure, and relaxing or resizing it with learned potentials"}, "ground_state": {"method": "r²SCAN", "program": "our DFT code", "energy_above_hull_meV_per_atom": 0, "magnetic_order": "none"}, "notes_on_the_results": {"notes": ["The basins leave out 11% of the cell, where the density is under 0.001 electrons per bohr³."]}, "run_times": {"this_property": ["Our DFT code, r²SCAN single point with Bader charges (30 atoms, 90 k-points): 26 s on 16 vCPUs (AMD EPYC)."]}}